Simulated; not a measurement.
{"formula": "RbNaIn4", "space_group": "P6/mmm", "property": "plasma frequency and Fermi velocity", "method": {"name": "r²SCAN", "program": "The DFT code and BoltzTraP2 26.3.1", "known_error": "In our tests on 28 metals, its plasma frequencies missed the measured ones by 13% in the median and were mostly too high, most of all in the magnets Fe and FeSn, at 1.7 and 2.6 times the measured."}, "notes": ["BoltzTraP2 interpolated the bands from 560 irreducible k-points. The sums over the Fermi surface are at 300 K, without spin–orbit coupling. The plasma frequency is Drude's, unscreened. All electrons are taken to have one mean free path λ, which isn't calculated. Correlations that make electrons heavier are left out."], "structure": {"cell": {"a": 5.045, "c": 8.76}, "sites": [["Rb", "1a", 0, 0, 0], ["Na", "1b", 0, 0, 0.5], ["In", "4h", "1/3", "2/3", 0.3102]], "relaxed_in": "r²SCAN", "starting_structure": "a guess, made by putting other elements into another crystal's structure, and relaxing or resizing it with learned potentials"}, "values": {"plasma_frequency_eV": 2.89, "rms_fermi_velocity_1e5_m_per_s": 5.85, "resistivity_times_mean_free_path_1e-16_ohm_m2": 35.3, "lowest_plasma_frequency_eV": 2.51, "highest_plasma_frequency_eV": 3.06, "resistivity_times_mean_free_path_along_best_axis_1e-16_ohm_m2": 31.4, "resistivity_times_mean_free_path_along_worst_axis_1e-16_ohm_m2": 47.2}, "ground_state": {"method": "r²SCAN", "program": "dft", "energy_above_hull_meV_per_atom": 19, "magnetic_order": "none"}, "notes_on_the_results": {"notes": ["The plasma frequency is 3.06 eV in the ab plane and 2.51 along c, with a root mean square of 2.89. On their own k-mesh, these sums have 0.30 states per eV and atom at the Fermi level.", "The resistivity times λ is 31.4 × 10⁻¹⁶ Ω m² in the ab plane and 47.2 along c, with a harmonic mean of 35.3."]}, "run_times": {"this_property": ["r²SCAN single point with band energies, 2 runs (6 atoms, 320 k-points): 13 s (bands at 105 k-points) and 14 s (bands at 48 k-points) on 4 vCPUs (Intel Xeon).", "r²SCAN single point with band energies, 5 runs (6 atoms, 320 k-points): from 8 s (bands at 320 k-points) to 11 s (bands at 560 k-points) on 16 vCPUs (Intel Xeon), summing to 45 s.", "BoltzTraP2, band interpolation and Boltzmann transport, 4 runs (6 atoms, 5 bands): from 6 s (222 irreducible k-points) to 11 s (560 irreducible k-points) on 4 vCPUs (AMD EPYC), summing to 31 s.", "Together these used 16 vCPU-minutes."]}}